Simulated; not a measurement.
{"title": "C dissolved in Fe, between its sites and at its vacancies", "series": ["C in elemental metals, at vacancies", "C in elemental metals, between the sites", "Light impurities in Fe, at vacancies", "Light impurities in Fe, between the sites"], "method": "Plane-wave PAW DFT in VASP 6.6.1, in a neutral periodic cell of the ideal crystal, of fixed size, with no spin–orbit coupling. The crystal is treated as wholly ferromagnetic, even above its Curie point, and RPBE leads since r²SCAN overstates such metals' magnetism. No other magnetic order was tried. The learned potentials PET-OMat-S 1.0 and PET-MAD-S 1.6 proposed structures and shaped the optimiser's steps, and give none of the values. PET-MAD-S 1.6 found no usable interstitial path here. RPBE relaxed them with quicker settings: a coarse 2×2×2 k-mesh, a smearing of 0.2 eV, a cutoff of 400 eV, and softer PAW datasets, some with fewer semicore shells. Those also gave the guest's force constants, by central differences with the host held still. Its final energies are single points at 500 eV, with the recommended or harder datasets, on a 5×5×5 mesh in the coarse mesh's density (Harris's energy), extrapolated from a smearing of 0.1 eV to none. For those each structure was given any symmetry that it had within 0.1 Å, and stretched to those datasets' lattice, which was relaxed at 800 eV. r²SCAN and PBEsol gave single points at those structures on the coarse mesh, stretched to each one's own lattice, and take RPBE's correction for the mesh and its force constants. Each relaxed its own gases and elements.", "search": "Each potential relaxed the guest from starts all over the crystal and within 2.8 Å of each vacancy, and shook the lowest forms. RPBE screened the unlike low ones by single points, and relaxed the likeliest. A lower form can be missed, and the guest meets no other defect or guest. Twenty random cases were searched again, harder and from another seed but with the same potentials. They gave no lower interstitial, and one trap that was 0.04 eV lower. ", "definitions": "A solution energy is that of putting one guest atom in the crystal, in the lowest form found, and is positive where that costs energy. It's static unless it has the zero-point energies, of the guest and the gas alone. At a vacancy the guest may take the empty site or lie beside it, and the removed atom joins the host. A binding energy is that gained when an interstitial guest meets a vacancy that is already there. A solubility is the guests per host atom in equilibrium with 1 bar of each named gas, for an ideal gas and guests that don't meet. Above about −2 it only says how far the guest's activity must fall for the solution to be dilute, and any compound that the guest forms with the host would cap it. Values at a temperature count the guest's own harmonic vibrations and its equivalent places, but not the host's vibrations, expansion, melting or changes of phase, which can be worth a decade or two. A relaxation volume is the defect's swelling of the crystal at a fixed shape: the rise in the cell's pressure times its volume, over the bulk modulus for an even scaling of the perfect crystal. A free crystal's can differ much where the crystal is anisotropic or its atoms shift under pressure, and a small one even in sign. The strain energy is roughly what the even swelling would release, and hasn't been taken off.", "known_errors": "The main method was set against measurements of B, C, N or O in metals, few of which are the metals of chips: 4 heats of solution were off by 35% on average (0.32 eV, at worst 0.76, and 1 too high), and their changes between hosts by 29%, with the right sign in 3 of the 3 large ones; 3 heats of solution under −2 eV were off by 3% on average (0.18 eV, at worst 0.25, and 2 too high), and their changes between hosts by 15%, with the right sign in 2 of the 2 large ones; 3 solubilities were off by 1.6 decades on average (at worst 1.6, and 1 too high). That missed our marks for the heats of solution. Any other quantity here is unchecked. In tests, a still finer mesh moved solution and binding energies by up to 0.07 eV (6%) in eight cases, harder datasets at 600 eV by up to 0.04 eV (1%) in six, and a self-consistent density moved five solution energies by up to 0.03 eV (1%). Seventeen metals' vacancies were within 3% of a second program's. The fine mesh's own correction can be 0.6 eV (20 to 60%), so the other methods, which borrow it, aren't wholly independent. The cell's size wasn't tested. Relaxation volumes come from the coarse mesh, and were up to 12% off for five interstitials, and probably about 20% for copper's vacancy, though one doubtful test gave 50%.", "host": {"name": "Fe", "structure": "body-centred cubic", "space_group": "Im-3m (229)", "RPBE lattice constants, Å": [2.862, 2.862, 2.862], "RPBE bulk modulus, under a uniform stretch with no relaxation, GPa": 164, "supercell": "108 sites, about 12 Å or more from their images", "moment, μB per atom": {"RPBE": 2.27, "r²SCAN": 2.71, "PBEsol": 2.08}}, "forms": {"as an interstitial": {"solution energy, eV": {"from diamond": {"static": {"RPBE": 0.51, "r²SCAN": 0.49, "PBEsol": 0.82}}, "from CH₄, leaving H₂": {"static": {"RPBE": 1.95, "r²SCAN": 1.84, "PBEsol": 2.11}, "with zero-point energies": {"RPBE": 1.42, "r²SCAN": 1.28, "PBEsol": 1.57}}}, "agreement": "RPBE, r²SCAN and PBEsol put the static solution energy from diamond from 0.49 to 0.82 eV, a spread of 65% of RPBE's value.", "log₁₀ of the solubility in this form": {"under CH₄ and H₂": {"100 °C": {"RPBE": -15.6, "r²SCAN": -13.8, "PBEsol": -17.6}, "400 °C": {"RPBE": -6.1, "r²SCAN": -5.1, "PBEsol": -7.2}, "800 °C": {"RPBE": -1.5, "r²SCAN": -0.8, "PBEsol": -2.2}}}, "RPBE's lowest form": {"form": "The guest lies 1.43 Å from the nearest site, which is one of Fe.", "guest's nearest atoms' distances, Å": {"Fe": [1.78, 1.78, 1.99, 1.99, 1.99, 1.99]}, "guest's Bader charge, e": -1.08, "guest's Bader volume, Å³": 8.1, "guest's moment, μB": -0.16, "change in the cell's moment, μB": -0.1, "quanta of the guest's vibrations, meV": [59, 59, 106], "relaxation volume, Å³": 11.1, "strain energy of the fixed cell, eV": 0.05, "atoms around the guest (x y z from it, Å)": "Fe 0.00 0.00 -1.78; Fe 0.00 0.00 1.78; Fe 1.41 -1.41 0.00; Fe -1.41 1.41 0.00; Fe -1.41 -1.41 0.00; Fe 1.41 1.41 0.00; Fe 2.86 0.00 1.46; Fe 0.00 2.86 1.46; Fe 0.00 -2.86 -1.46; Fe -2.86 0.00 -1.46; Fe 0.00 -2.86 1.46; Fe -2.86 0.00 1.46; Fe 2.86 0.00 -1.46; Fe 0.00 2.86 -1.46"}}, "at a vacancy": {"lone vacancy's formation energy, eV": {"RPBE": 2.0, "r²SCAN": 2.07, "PBEsol": 2.44}, "solution energy, with the making of the vacancy, eV": {"from diamond": {"static": {"RPBE": 2.05, "r²SCAN": 2.29, "PBEsol": 2.25}}, "from CH₄, leaving H₂": {"static": {"RPBE": 3.5, "r²SCAN": 3.64, "PBEsol": 3.54}, "with zero-point energies": {"RPBE": 2.94, "r²SCAN": 3.06, "PBEsol": 2.97}}}, "binding energy, eV": {"static": {"RPBE": 0.46, "r²SCAN": 0.27, "PBEsol": 1.01}, "with zero-point energies": {"RPBE": 0.48, "r²SCAN": 0.29, "PBEsol": 1.03}}, "agreement": "RPBE, r²SCAN and PBEsol put the static binding energy from 0.27 to 1.01 eV, a spread of 161% of RPBE's value.", "log₁₀ of the vacancies per host atom that would trap half of the guests": {"100 °C": {"RPBE": -6.9, "r²SCAN": -4.3, "PBEsol": -14.3}, "400 °C": {"RPBE": -4.1, "r²SCAN": -2.6, "PBEsol": -8.2}, "800 °C": {"RPBE": -2.8, "r²SCAN": -1.9, "PBEsol": -5.3}}, "log₁₀ of the solubility in this form, with vacancies in equilibrium": {"under CH₄ and H₂": {"100 °C": {"RPBE": -35.7, "r²SCAN": -37.4, "PBEsol": -36.2}, "400 °C": {"RPBE": -17.0, "r²SCAN": -18.0, "PBEsol": -17.3}, "800 °C": {"RPBE": -8.1, "r²SCAN": -8.7, "PBEsol": -8.3}}}, "in RPBE": {"form": "The guest lies 1.14 Å from the nearest site, which is one of Fe. Site with no atom of its own within 0.7 Å: Fe (1.1 Å from the guest).", "guest's nearest atoms' distances, Å": {"Fe": [1.93, 1.94, 1.94, 1.94, 1.94]}, "guest's Bader charge, e": -0.95, "guest's Bader volume, Å³": 9.8, "guest's moment, μB": -0.17, "change in the cell's moment, μB": -1.2, "quanta of the guest's vibrations, meV": [48, 62, 62], "relaxation volume, Å³": 1.9, "strain energy of the fixed cell, eV": 0.0, "atoms around the guest (x y z from it, Å)": "Fe 0.00 1.93 0.00; Fe -1.36 0.25 1.36; Fe 1.36 0.25 -1.36; Fe -1.36 0.25 -1.36; Fe 1.36 0.25 1.36; Fe -2.89 -1.15 0.00; Fe 0.00 -1.15 2.89; Fe 2.89 -1.15 0.00; Fe 0.00 -1.15 -2.89; Fe -1.39 -2.56 -1.39; Fe 1.39 -2.56 1.39; Fe -1.39 -2.56 1.39; Fe 1.39 -2.56 -1.39; Fe -2.85 1.72 0.00; Fe 0.00 1.72 2.85; Fe 2.85 1.72 0.00; Fe 0.00 1.72 -2.85"}}}, "run_times": ["a perfect crystal, relaxed in r²SCAN in VASP, 3 runs (1 to 2 atoms): 68 to 92 s each on 32 vCPUs (AMD EPYC, Intel Xeon).", "a perfect crystal, relaxed in PBEsol in VASP, 3 runs (1 to 2 atoms): 49 to 93 s each on 32 vCPUs (AMD EPYC).", "a perfect crystal, relaxed in RPBE in VASP, 4 runs (1 to 2 atoms): 35 to 100 s each on 32 vCPUs (AMD EPYC, Intel Xeon).", "a reference gas, relaxed in r²SCAN in VASP, with its vibrations, 2 runs (2 to 5 atoms): 197 to 443 s each on 16 vCPUs (AMD EPYC).", "a reference gas, relaxed in PBEsol in VASP, with its vibrations, 2 runs (2 to 5 atoms): 195 to 223 s each on 16 vCPUs (AMD EPYC).", "a reference gas, relaxed in RPBE in VASP, with its vibrations, 2 runs (2 to 5 atoms): 90 to 269 s each on 16 vCPUs (AMD EPYC, Intel Xeon).", "single points in RPBE in VASP, with Bader charges by critic2, and RPBE's levels on the fine mesh, 5 runs (107 to 109 atoms): 3,296 to 6,063 s each on 32 vCPUs (AMD EPYC, Intel Xeon).", "a r²SCAN single point in VASP, on the coarse mesh, 5 runs (107 to 109 atoms): 3,121 to 6,357 s each on 16 vCPUs (AMD EPYC, Intel Xeon).", "a PBEsol single point in VASP, on the coarse mesh, 5 runs (107 to 109 atoms): 1,959 to 3,891 s each on 16 vCPUs (AMD EPYC, Intel Xeon).", "a search for forms and paths with the learned potential PET-OMat-S 1.0, which only proposes structures (109 atoms): 749 s on 8 vCPUs (AMD EPYC).", "a search for forms and paths with the learned potential PET-MAD-S 1.6, which only proposes structures (109 atoms): 157 s on 8 vCPUs (AMD EPYC).", "the choice of the next runs, with any further paths from the learned potential PET-OMat-S 1.0, 3 runs: 2 to 4 s each on 4 vCPUs (AMD EPYC, Intel Xeon).", "a RPBE single point in VASP, to screen a proposed structure, 8 runs (107 to 109 atoms): 1,247 to 1,834 s each on 16 vCPUs (AMD EPYC, Intel Xeon).", "a RPBE relaxation in VASP, with the guest's force constants, 2 runs (108 to 109 atoms): 2,944 to 3,690 s each on 32 vCPUs (AMD EPYC).", "a RPBE search for a saddle in VASP, with the guest's force constants and a descent to its ends (109 atoms): 6,182 s on 32 vCPUs (AMD EPYC).", "a search for single sites' forms with the learned potential PET-MAD-S 1.6, which only proposes structures (107 atoms): 349 s on 4 vCPUs (AMD EPYC).", "a search for single sites' forms with the learned potential PET-OMat-S 1.0, which only proposes structures (107 atoms): 123 s on 4 vCPUs (AMD EPYC).", "a RPBE relaxation in VASP (107 atoms): 1,903 s on 32 vCPUs (AMD EPYC).", "a search for the guest's forms at a vacancy with the learned potential PET-OMat-S 1.0, which only proposes structures (108 atoms): 119 s on 8 vCPUs (AMD EPYC).", "a search for the guest's forms at a vacancy with the learned potential PET-MAD-S 1.6, which only proposes structures (108 atoms): 276 s on 8 vCPUs (Intel Xeon)."]}